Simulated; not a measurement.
{"formula": "Zn4MnS5", "space_group": "Cm", "property": "Bader charges", "method": {"name": "r²SCAN, with Bader's analysis of the density", "program": "our DFT code", "known_error": "In our tests on over 100 crystals, our DFT code's and VASP's mean charges of an element differed by 0.01 e in the median, and by about 0.3 e at most, in perchlorates, where our DFT code's match a calculation with all the electrons."}, "notes": ["Sites are numbered by element in the order of the structure's list, and are given only where an element's atoms differ by 0.05 e or more.", "A Bader charge is not an oxidation state: in a salt it's usually smaller, and in an alloy it also counts how the atoms share the space.", "Our own script averages the atoms' charges, and gives any maximum of the density on a bond between two like atoms of a non-metal or metalloid to those atoms.", "The remaining notes are on the crystal's structure and ground state.", "r²SCAN can choose the wrong magnetic order, or give one to a crystal that really has none."], "caution": "The crystal's structure or ground state is in some doubt; see the notes after the results.", "values": {"mean_charges_e": {"Zn": 0.96, "Mn": 1.22, "S": -1.02}, "charges_of_unlike_sites_e": {"S1": -1.03, "S2": -1.09, "S3": -0.96, "S4": -0.96, "S5": -1.03}, "mean_basin_volumes_Å3": {"Zn": 13.1, "Mn": 13.8, "S": 26.6}}, "structure": {"cell": {"a": 12.731, "b": 3.821, "c": 9.411, "beta": 119.36}, "sites": [["Zn", "2a", 0, 0, 0], ["Zn", "2a", 0.1998, 0, 0.7963], ["Zn", "2a", 0.403, 0, 0.606], ["Zn", "2a", 0.6042, 0, 0.4028], ["Mn", "2a", 0.8016, 0, 0.2006], ["S", "2a", 0.0068, 0, 0.2525], ["S", "2a", 0.1969, 0, 0.0427], ["S", "2a", 0.4002, 0, 0.8524], ["S", "2a", 0.6003, 0, 0.6488], ["S", "2a", 0.804, 0, 0.4582]], "relaxed_in": "r²SCAN", "starting_structure": "a guess, made by putting other elements into another crystal's structure, and relaxing or resizing it with learned potentials"}, "ground_state": {"method": "r²SCAN", "program": "our DFT code", "energy_above_hull_meV_per_atom": 9, "magnetic_order": "antiferromagnetic"}, "notes_on_the_results": {"notes": ["The remaining notes are on the crystal's structure and ground state.", "Without a U, the gap in r²SCAN of a compound with moments on an open d shell can be several times too narrow."]}, "run_times": {"this_property": ["Our DFT code, r²SCAN single point with Bader charges (20 atoms, 120 k-points, spin-polarised): 94 s on 16 vCPUs (AMD EPYC)."]}}